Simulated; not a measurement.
{"material": "F-43m TaRuSb(110) on P4₂/nmc ZrO₂(100)", "family": "junctions of semiconductors and insulators", "design": {"substrate": "ZrO2 P4_2/nmc", "film": "TaRuSb", "fit": 1}, "method": "One abrupt interface between two stoichiometric slabs in vacuum, at 0 K, with the film strained to the substrate. Indices are on the axes of each space group's standard setting. Each crystal was relaxed beforehand in r²SCAN+rVV10 in VASP. The learned potential PET-MAD ranked its faces and endings, and with D3 chose the arrangement, and but for magnetic metals and some other magnets set the film's thinning and inner displacements and each slab's far face, which DFT holds as they are. r²SCAN+rVV10 in our DFT code (PAW, 480 eV, dipole correction) relaxed up to 6 Å on each side of the interface, and the same atoms of each slab alone, for up to three pairs of endings. The values are those of the pair with the highest work of separation less the cost of its two cuts, which is the potential's less what the bare slabs gain in DFT. Band edges are those of the unstrained bulk crystals in HSE06, plus any spin–orbit shift from r²SCAN in VASP, lined up by the atoms' potentials in each slab's middle, and followed to the interface along any field there.", "check_against_measurements": {"summary": "The valence offsets were compared with published measurements on 103 pairs, whatever face was measured, and the conduction offsets on 40, many of them derived from measured gaps. They were 0.91 and 0.93 eV off (root mean square). Half of the valence offsets were within 0.38 eV, but 19 missed by over 1 eV, and the worst by 3.9 eV. Sorted afterwards, those with a face that is said to be made neutral by a partly filled plane, or with a warning of a field, did no better than predicting no change, and those with a gap of over 6 eV were about 1.2 eV off. The work and the dipole are unchecked. About a fifth of the library was added after this comparison: most of its magnets, ordered alloys and semimetals, every crystal of over 24 atoms, and those with Pr, Nd or a noble gas.", "properties": {"valence offset": {"bar": "missed, with a mean error in a change of 0.92 eV, against a bar of 0.35 and 1.76 for predicting no change", "least_change_taken_as_resolved": "0.95 eV"}, "conduction offset": {"bar": "missed, with a mean error in a change of 0.70 eV, against a bar of 0.35 and 1.42 for predicting no change", "least_change_taken_as_resolved": "0.95 eV"}}}, "known_limit": "Our DFT code often warns that a k-mesh, which is shifted off Γ, lacks the crystal's symmetry. For 107 bulk crystals with that warning, the HSE06 gaps were within 0.1 eV of VASP's. Its effect on the slabs is untested.", "warnings": ["Nothing tests how far the two crystals would react in time, or whether this interface could be grown. Other faces, endings or oxygen contents can give very different values."], "caution": "Some of these results are doubtful; see the notes after them.", "substrate": {"formula": "ZrO2", "space_group": "P4_2/nmc", "lattice_lengths_A": [3.596, 3.596, 5.201], "face": "(100)", "cells_in_the_ending": 1, "outer_planes_before_relaxing": "ZrO₂, ZrO₂ at 1.8 Å", "on_the_relaxed_bare_face": "each element's outermost atom lies at a depth of 0.0 Å for O and 0.3 Å for Zr", "hse06_gap_eV": 5.69, "r2scan_rvv10_gap_without_spin_orbit_coupling_eV": 4.58, "spin_orbit_coupling_included": true, "bare_ionisation_energy_eV": 7.11, "bare_electron_affinity_eV": 1.42}, "film": {"formula": "TaRuSb", "space_group": "F-43m", "lattice_lengths_A": [6.141, 6.141, 6.141], "face": "(110)", "cells_in_the_ending": 1, "outer_planes_before_relaxing": "TaRuSb, TaRuSb at 2.2 Å", "on_the_relaxed_bare_face": "each element's outermost atom lies at a depth of 0.0 Å for Sb, 0.3 Å for Ru and 0.3 Å for Ta", "note": "The lattice lengths are the unstrained crystal's, and the bare levels the strained film's.", "hse06_gap_eV": 1.25, "r2scan_rvv10_gap_without_spin_orbit_coupling_eV": 0.86, "spin_orbit_coupling_included": true, "bare_ionisation_energy_eV": 4.84, "bare_electron_affinity_eV": 3.59}, "fit": "2 cells of TaRuSb(110) on 3 of ZrO₂(100), with [001] along [011], in 56.1 Å² and 165 atoms; the film is strained by +3.7% and +1.4% in the plane and −2.5% along its normal", "values": {"valence_offset_eV": 3.74, "conduction_offset_eV": -0.71, "work_of_separation_J_per_m2": 2.07, "shortest_distance_across_A": 1.92, "interface_dipole_eV": 1.47, "alignment": "straddling (type I), with the lower conduction edge in TaRuSb and the higher valence edge in TaRuSb"}, "standard_errors": {}, "definitions": {"valence_offset_eV": "The film's valence edge less the substrate's.", "conduction_offset_eV": "The film's conduction edge less the substrate's.", "work_of_separation_J_per_m2": "The energy to part the interface into two relaxed slabs, with the film still strained.", "shortest_distance_across_A": "The shortest distance between an atom of the substrate and one of the film.", "interface_dipole_eV": "How far joining raises the film's levels against the substrate's, from where a common vacuum level puts them."}, "search": ["the learned potential PET-MAD, with D3's dispersion, relaxed 32 placings, and has a work of separation of 2.30 J/m² for this one", "ZrO₂ ends, before relaxing and in one cell of its face, in ZrO₂, ZrO₂ at 1.8 Å", "TaRuSb ends, before relaxing and in one cell of its face, in TaRuSb, TaRuSb at 2.2 Å"], "other_endings": [], "bonding": "shortest distance across 1.92 Å (Ta–O, the film's atom first); contacts within 1.17 times their covalent radii and 0.7 Å of both atoms' shortest: Ta–O 3.6 per nm² at 1.92–1.96 Å, Ru–O 3.6 per nm² at 2.39–2.41 Å, Sb–Zr 3.6 per nm² at 2.90–2.93 Å, Ru–Zr 3.6 per nm² at 2.90–3.02 Å", "structure": {"cell_A": [[3.596, 5.201, 0.0], [-7.192, 5.201, 0.0], [0.0, 0.0, 56.0]], "symbols": "Zr O O Zr O O Zr O O Zr O O Zr O O Zr O O Zr O O Zr O O Zr O O Zr O O Zr O O Zr O O Zr O O Zr O O Zr O O Zr O O Zr O O Zr O O Zr O O Zr O O Zr O O Zr O O Zr O O Zr O O Zr O O Zr O O Zr O O Zr O O Zr O O Zr O O Zr O O Zr O O Zr O O Ta Ru Sb Ta Ru Sb Ta Ru Sb Ta Ru Sb Ta Ru Sb Ta Ru Sb Ta Ru Sb Ta Ru Sb Ta Ru Sb Ta Ru Sb Ta Ru Sb Ta Ru Sb Ta Ru Sb Ta Ru Sb Ta Ru Sb Ta Ru Sb Ta Ru Sb Ta Ru Sb Ta Ru Sb Ta Ru Sb Ta Ru Sb Ta Ru Sb", "substrate_atoms": 99, "positions_from_the_learned_potential_A": [[-3.6, 7.31, 7.49], [-1.8, 6.18, 7.15], [-1.8, 8.63, 7.2], [-1.8, 4.76, 8.75], [-3.59, 5.95, 9.01], [-3.6, 8.59, 9.04], [-3.59, 7.75, 10.97], [-1.8, 6.8, 10.97], [-5.4, 4.19, 10.82], [-1.8, 5.2, 12.66], [-3.6, 6.24, 12.66], [-3.6, 8.84, 12.66], [-3.6, 7.8, 14.46], [-1.8, 6.76, 14.46], [-5.39, 4.16, 14.46], [-1.8, 5.2, 16.25], [-3.6, 6.24, 16.25], [-3.6, 8.84, 16.25], [-3.6, 7.8, 18.05], [-1.8, 6.76, 18.05], [-5.39, 4.16, 18.05], [-1.8, 5.2, 19.85], [-3.6, 6.24, 19.85], [-3.6, 8.84, 19.85], [-3.64, 7.73, 21.58], [-1.81, 6.72, 21.8], [-5.26, 4.11, 21.66], [-1.8, 5.15, 23.43], [-3.77, 6.28, 23.51], [-3.47, 8.87, 23.37], [-3.52, 7.78, 25.09], [-1.86, 6.55, 25.03], [-5.29, 3.85, 25.3], [-0.0, 2.11, 7.49], [-5.39, 6.18, 7.15], [1.8, 3.43, 7.2], [-5.39, 4.76, 8.75], [0.0, 0.75, 9.01], [-0.0, 3.39, 9.04], [0.0, 2.55, 10.97], [-5.39, 6.8, 10.97], [1.8, 4.19, 10.82], [-5.39, 5.2, 12.66], [0.0, 1.04, 12.66], [0.0, 3.64, 12.66], [0.0, 2.6, 14.46], [-5.39, 6.76, 14.46], [1.8, 4.16, 14.46], [-5.39, 5.2, 16.25], [0.0, 1.04, 16.25], [0.0, 3.64, 16.25], [0.0, 2.6, 18.05], [-5.39, 6.76, 18.05], [1.8, 4.16, 18.05], [-5.39, 5.2, 19.85], [0.0, 1.04, 19.85], [0.0, 3.64, 19.85], [0.02, 2.61, 21.59], [-5.42, 6.72, 21.57], [1.74, 4.11, 21.72], [-5.3, 4.96, 23.5], [0.23, 1.02, 23.67], [-0.45, 3.52, 23.43], [0.04, 2.52, 25.17], [-5.25, 6.64, 25.85], [1.72, 3.74, 24.89], [-0.0, 7.31, 7.49], [1.8, 6.18, 7.15], [-1.8, 3.43, 7.2], [1.8, 4.76, 8.75], [0.0, 5.95, 9.01], [-3.6, 3.39, 9.04], [0.0, 7.75, 10.97], [-1.8, 1.6, 10.97], [-1.8, 4.19, 10.82], [1.8, 5.2, 12.66], [0.0, 6.24, 12.66], [-3.6, 3.64, 12.66], [-3.6, 2.6, 14.46], [-1.8, 1.56, 14.46], [-1.8, 4.16, 14.46], [1.8, 5.2, 16.25], [0.0, 6.24, 16.25], [-3.6, 3.64, 16.25], [-3.6, 2.6, 18.05], [-1.8, 1.56, 18.05], [-1.8, 4.16, 18.05], [1.8, 5.2, 19.85], [0.0, 6.24, 19.85], [-3.6, 3.64, 19.85], [-3.54, 2.58, 21.58], [-1.73, 1.51, 21.7], [-1.9, 4.15, 21.57], [1.97, 5.19, 23.53], [0.08, 6.12, 23.45], [-3.44, 3.62, 23.48], [-0.06, 7.54, 25.09], [-1.75, 1.32, 25.28], [-1.7, 3.91, 25.69], [-5.69, 6.21, 48.56], [-1.14, 1.07, 48.55], [-3.92, 8.8, 48.85], [1.53, 4.95, 46.65], [-4.81, 7.48, 46.59], [-0.26, 2.39, 46.52], [-5.69, 6.21, 44.44], [-1.18, 1.01, 44.45], [-3.87, 8.86, 44.49], [1.51, 4.92, 42.36], [-4.78, 7.51, 42.36], [-0.27, 2.37, 42.36], [-5.68, 6.22, 40.25], [-1.18, 1.01, 40.24], [-3.86, 8.87, 40.24], [1.51, 4.92, 38.13], [-4.78, 7.51, 38.13], [-0.27, 2.37, 38.13], [-5.68, 6.22, 36.01], [-1.18, 1.01, 36.01], [-3.86, 8.87, 36.01], [1.51, 4.92, 33.9], [-4.78, 7.51, 33.9], [-0.27, 2.37, 33.9], [-5.67, 6.22, 31.78], [-1.18, 1.02, 31.78], [-3.87, 8.87, 31.8], [1.54, 4.99, 29.71], [-4.77, 7.49, 29.69], [-0.24, 2.4, 29.7], [-5.7, 6.15, 27.63], [-1.12, 1.28, 27.5], [-3.89, 9.02, 27.7], [-2.1, 3.61, 48.56], [-4.74, 3.67, 48.55], [-0.32, 6.2, 48.85], [-2.07, 7.55, 46.65], [-1.21, 4.88, 46.59], [-3.85, 4.99, 46.52], [-2.09, 3.61, 44.44], [-4.77, 3.62, 44.45], [-0.27, 6.26, 44.49], [-2.08, 7.52, 42.36], [-1.18, 4.91, 42.36], [-3.86, 4.97, 42.36], [-2.08, 3.62, 40.25], [-4.78, 3.61, 40.24], [-0.27, 6.27, 40.24], [-2.08, 7.52, 38.13], [-1.18, 4.91, 38.13], [-3.86, 4.97, 38.13], [-2.08, 3.62, 36.01], [-4.78, 3.61, 36.01], [-0.27, 6.27, 36.01], [-2.08, 7.52, 33.9], [-1.18, 4.91, 33.9], [-3.86, 4.97, 33.9], [-2.08, 3.63, 31.8], [-4.78, 3.63, 31.78], [-0.27, 6.29, 31.81], [-2.05, 7.58, 29.68], [-1.17, 4.91, 29.74], [-3.83, 4.97, 29.68], [-2.08, 3.64, 27.54], [-4.74, 3.7, 27.55], [-0.24, 6.28, 27.72]], "relaxed_positions_A": [[-3.6, 7.31, 7.49], [-1.8, 6.18, 7.15], [-1.8, 8.63, 7.2], [-1.8, 4.76, 8.75], [-3.59, 5.95, 9.01], [-3.6, 8.59, 9.04], [-3.59, 7.75, 10.97], [-1.8, 6.8, 10.97], [-5.4, 4.19, 10.82], [-1.8, 5.2, 12.66], [-3.6, 6.24, 12.66], [-3.6, 8.84, 12.66], [-3.6, 7.8, 14.46], [-1.8, 6.76, 14.46], [-5.39, 4.16, 14.46], [-1.8, 5.2, 16.25], [-3.6, 6.24, 16.25], [-3.6, 8.84, 16.25], [-3.6, 7.8, 18.05], [-1.8, 6.76, 18.05], [-5.39, 4.16, 18.05], [-1.8, 5.2, 19.85], [-3.6, 6.24, 19.85], [-3.6, 8.84, 19.85], [-3.64, 7.74, 21.61], [-1.81, 6.75, 21.73], [-5.28, 4.15, 21.66], [-1.81, 5.13, 23.51], [-3.77, 6.29, 23.47], [-3.48, 8.89, 23.38], [-3.52, 7.79, 25.11], [-1.86, 6.57, 25.01], [-5.31, 3.87, 25.29], [-0.0, 2.11, 7.49], [-5.39, 6.18, 7.15], [1.8, 3.43, 7.2], [-5.39, 4.76, 8.75], [0.0, 0.75, 9.01], [-0.0, 3.39, 9.04], [0.0, 2.55, 10.97], [-5.39, 6.8, 10.97], [1.8, 4.19, 10.82], [-5.39, 5.2, 12.66], [0.0, 1.04, 12.66], [0.0, 3.64, 12.66], [0.0, 2.6, 14.46], [-5.39, 6.76, 14.46], [1.8, 4.16, 14.46], [-5.39, 5.2, 16.25], [0.0, 1.04, 16.25], [0.0, 3.64, 16.25], [0.0, 2.6, 18.05], [-5.39, 6.76, 18.05], [1.8, 4.16, 18.05], [-5.39, 5.2, 19.85], [0.0, 1.04, 19.85], [0.0, 3.64, 19.85], [0.02, 2.63, 21.62], [-5.42, 6.78, 21.51], [1.75, 4.15, 21.7], [-5.3, 4.97, 23.54], [0.23, 1.06, 23.61], [-0.4, 3.56, 23.43], [0.05, 2.51, 25.16], [-5.26, 6.63, 25.82], [1.73, 3.75, 24.89], [-0.0, 7.31, 7.49], [1.8, 6.18, 7.15], [-1.8, 3.43, 7.2], [1.8, 4.76, 8.75], [0.0, 5.95, 9.01], [-3.6, 3.39, 9.04], [0.0, 7.75, 10.97], [-1.8, 1.6, 10.97], [-1.8, 4.19, 10.82], [1.8, 5.2, 12.66], [0.0, 6.24, 12.66], [-3.6, 3.64, 12.66], [-3.6, 2.6, 14.46], [-1.8, 1.56, 14.46], [-1.8, 4.16, 14.46], [1.8, 5.2, 16.25], [0.0, 6.24, 16.25], [-3.6, 3.64, 16.25], [-3.6, 2.6, 18.05], [-1.8, 1.56, 18.05], [-1.8, 4.16, 18.05], [1.8, 5.2, 19.85], [0.0, 6.24, 19.85], [-3.6, 3.64, 19.85], [-3.56, 2.58, 21.62], [-1.74, 1.54, 21.67], [-1.88, 4.18, 21.58], [1.94, 5.21, 23.54], [0.06, 6.15, 23.43], [-3.48, 3.62, 23.47], [-0.03, 7.56, 25.13], [-1.73, 1.34, 25.21], [-1.81, 3.9, 25.58], [-5.64, 6.29, 48.62], [-1.09, 1.15, 48.61], [-3.86, 8.88, 48.91], [1.58, 5.02, 46.71], [-4.75, 7.55, 46.65], [-0.2, 2.47, 46.58], [-5.63, 6.29, 44.5], [-1.12, 1.09, 44.51], [-3.81, 8.94, 44.55], [1.57, 5.0, 42.42], [-4.72, 7.59, 42.42], [-0.21, 2.44, 42.42], [-5.62, 6.3, 40.31], [-1.13, 1.09, 40.3], [-3.81, 8.94, 40.3], [1.57, 5.0, 38.19], [-4.72, 7.59, 38.19], [-0.21, 2.44, 38.19], [-5.62, 6.3, 36.07], [-1.13, 1.09, 36.07], [-3.81, 8.94, 36.07], [1.57, 5.0, 33.96], [-4.72, 7.59, 33.96], [-0.21, 2.44, 33.96], [-5.62, 6.29, 31.82], [-1.12, 1.09, 31.83], [-3.82, 8.94, 31.84], [1.57, 5.04, 29.73], [-4.74, 7.57, 29.73], [-0.23, 2.47, 29.71], [-5.66, 6.2, 27.65], [-1.13, 1.32, 27.52], [-3.84, 9.08, 27.72], [-2.04, 3.69, 48.62], [-4.68, 3.75, 48.61], [-0.27, 6.28, 48.91], [-2.01, 7.62, 46.71], [-1.15, 4.95, 46.65], [-3.8, 5.07, 46.58], [-2.04, 3.69, 44.5], [-4.72, 3.69, 44.51], [-0.22, 6.34, 44.55], [-2.03, 7.6, 42.42], [-1.13, 4.99, 42.42], [-3.81, 5.04, 42.42], [-2.03, 3.7, 40.31], [-4.72, 3.69, 40.3], [-0.21, 6.34, 40.3], [-2.03, 7.6, 38.19], [-1.13, 4.99, 38.19], [-3.81, 5.04, 38.19], [-2.03, 3.7, 36.07], [-4.72, 3.69, 36.07], [-0.21, 6.34, 36.07], [-2.03, 7.6, 33.96], [-1.13, 4.99, 33.96], [-3.81, 5.04, 33.96], [-2.02, 3.7, 31.84], [-4.73, 3.7, 31.83], [-0.21, 6.37, 31.87], [-1.99, 7.63, 29.71], [-1.12, 4.99, 29.81], [-3.78, 5.03, 29.72], [-2.03, 3.74, 27.52], [-4.67, 3.73, 27.61], [-0.24, 6.23, 27.7]], "largest_force_eV_per_A": 0.03}, "notes_on_the_results": {"warnings": ["Alone, the slab of TaRuSb has states deep in its gap, as a face that isn't fully reconstructed does. Its bare levels, the dipole and the work may therefore be far from a real surface's, and so may the line-up where the crystals hardly bond."]}, "run_times": ["structure search with the learned potential PET-MAD and D3 (165 atoms): 419 s on 16 vCPUs (AMD EPYC).", "r²SCAN+rVV10 potentials and edges of a bulk crystal in our DFT code, 2 runs (3 to 6 atoms): 4 to 5 s each on 16 vCPUs (AMD EPYC).", "HSE06 band edges of a bulk crystal in our DFT code, 2 runs (3 to 6 atoms): 6 to 8 s each on 16 vCPUs (AMD EPYC).", "r²SCAN+rVV10 relaxation of a slab in our DFT code, 3 runs (66 to 165 atoms): 65 to 845 s each on 16 vCPUs (AMD EPYC).", "r²SCAN+rVV10 single point of a slab in our DFT code, 3 runs (66 to 165 atoms): 65 to 708 s each on 16 vCPUs (AMD EPYC, Intel Xeon)."]}